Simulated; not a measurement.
{"material": "P4/nmm LaCuOS(001) on P-43m Cu₃VSe₄(100)", "family": "junctions of semiconductors and insulators", "design": {"substrate": "Cu3VSe4", "film": "LaCuOS", "fit": 1}, "method": "One abrupt interface between two stoichiometric slabs in vacuum, at 0 K, with the film strained to the substrate. Indices are on the axes of each space group's standard setting. Each crystal was relaxed beforehand in r²SCAN+rVV10 in VASP. The learned potential PET-MAD ranked its faces and endings, and with D3 chose the arrangement, and but for magnetic metals and some other magnets set the film's thinning and inner displacements and each slab's far face, which DFT holds as they are. r²SCAN+rVV10 in our DFT code (PAW, 480 eV, dipole correction) relaxed up to 6 Å on each side of the interface, and the same atoms of each slab alone, for up to three pairs of endings. The values are those of the pair with the highest work of separation less the cost of its two cuts, which is the potential's less what the bare slabs gain in DFT. That pair's bare film is then compared, by its shape, with a table, made once beforehand, of the substrates that this library's calculations relaxed for the same cut of its face. Here the most like of them lies clearly above the lowest in a cell that tiles this one, of those with no more paired anions. So the film is also started from that lowest slab, strained to fit, and relaxed and run in the same way as the search's. It ends 0.15 J/m² lower, so the work of separation, the film's bare levels and the dipole are that film's. The field that carries the film's band edges to the interface in the joined cell is still fitted with the search's own film. Band edges are those of the unstrained bulk crystals in HSE06, plus any spin–orbit shift, lined up by the atoms' potentials in each slab's middle, and followed to the interface along any field there. The spin–orbit shifts of Cu₃VSe₄ and LaCuOS are from r²SCAN in VASP.", "check_against_measurements": {"summary": "The valence offsets were compared with published measurements on 103 pairs, whatever face was measured, and the conduction offsets on 40, many of them derived from measured gaps. They were 0.91 and 0.93 eV off (root mean square). Half of the valence offsets were within 0.38 eV, but 19 missed by over 1 eV, and the worst by 3.9 eV. Sorted afterwards, those with a face that is said to be made neutral by a partly filled plane, or with a warning of a field, did no better than predicting no change, and those with a gap of over 6 eV were about 1.2 eV off. The work and the dipole are unchecked. About a fifth of the library was added after this comparison: most of its magnets, ordered alloys and semimetals, every crystal of over 24 atoms, and those with Pr, Nd or a noble gas.", "properties": {"valence offset": {"bar": "missed, with a mean error in a change of 0.92 eV, against a bar of 0.35 and 1.76 for predicting no change", "least_change_taken_as_resolved": "0.95 eV"}, "conduction offset": {"bar": "missed, with a mean error in a change of 0.70 eV, against a bar of 0.35 and 1.42 for predicting no change", "least_change_taken_as_resolved": "0.95 eV"}}}, "warnings": ["Nothing tests how far the two crystals would react in time, or whether this interface could be grown. Other faces, endings or oxygen contents can give very different values."], "caution": "Some of these results are doubtful; see the notes after them.", "substrate": {"formula": "Cu3VSe4", "space_group": "P-43m", "lattice_lengths_A": [5.546, 5.546, 5.546], "face": "(100)", "cells_in_the_ending": 2, "outer_planes_before_relaxing": "Cu, Se₄ at 1.4 Å, Cu₄V₂ at 2.8 Å", "on_the_relaxed_bare_face": "each element's outermost atom lies at a depth of 0.0 Å for Se, 1.3 Å for Cu and 1.4 Å for V", "hse06_gap_eV": 1.7, "r2scan_rvv10_gap_without_spin_orbit_coupling_eV": 0.99, "spin_orbit_coupling_included": true, "bare_ionisation_energy_eV": 5.93, "bare_electron_affinity_eV": 4.24}, "film": {"formula": "LaCuOS", "space_group": "P4/nmm", "lattice_lengths_A": [3.965, 3.965, 8.464], "face": "(001)", "cells_in_the_ending": 1, "outer_planes_before_relaxing": "Cu, S at 1.3 Å, La at 3.0 Å (the cut goes through a plane of Cu₂, and leaves it partly filled, with Cu)", "on_the_relaxed_bare_face": "each element's outermost atom lies at a depth of 0.0 Å for Cu, 0.6 Å for S, 2.3 Å for La and 3.7 Å for O", "note": "The lattice lengths are the unstrained crystal's, and the bare levels the strained film's.", "hse06_gap_eV": 2.86, "r2scan_rvv10_gap_without_spin_orbit_coupling_eV": 1.91, "spin_orbit_coupling_included": true, "bare_ionisation_energy_eV": 5.74, "bare_electron_affinity_eV": 2.88}, "fit": "4 cells of LaCuOS(001) on 2 of Cu₃VSe₄(100), with [010] along [011], in 61.5 Å² and 160 atoms; the film is strained by −1.1% and −1.1% in the plane and +1.2% along its normal", "values": {"valence_offset_eV": 0.52, "conduction_offset_eV": 1.67, "work_of_separation_J_per_m2": 1.16, "shortest_distance_across_A": 2.24, "interface_dipole_eV": 0.32, "alignment": "staggered (type II), with the lower conduction edge in Cu₃VSe₄ and the higher valence edge in LaCuOS"}, "standard_errors": {}, "definitions": {"valence_offset_eV": "The film's valence edge less the substrate's.", "conduction_offset_eV": "The film's conduction edge less the substrate's.", "work_of_separation_J_per_m2": "The energy to part the interface into two relaxed slabs, with the film still strained.", "shortest_distance_across_A": "The shortest distance between an atom of the substrate and one of the film.", "interface_dipole_eV": "How far joining raises the film's levels against the substrate's, from where a common vacuum level puts them."}, "search": ["the learned potential PET-MAD, with D3's dispersion, relaxed 32 placings, and has a work of separation of 1.37 J/m² for this one, against its own bare slabs", "Cu₃VSe₄(100) is made neutral by a partly filled outer plane, and ends, before relaxing and in 2 cells of its face, in Cu, Se₄ at 1.4 Å, Cu₄V₂ at 2.8 Å", "LaCuOS ends, before relaxing and in one cell of its face, in Cu, S at 1.3 Å, La at 3.0 Å (the cut goes through a plane of Cu₂, and leaves it partly filled, with Cu)"], "other_endings": [], "bonding": "shortest distance across 2.24 Å (S–Cu, the film's atom first); contacts within 1.17 times their covalent radii and 0.7 Å of both atoms' shortest: S–Cu 3.3 per nm² at 2.24 Å, Cu–Se 13.0 per nm² at 2.41–2.60 Å, Cu–Cu 6.5 per nm² at 2.82–2.83 Å, Cu–V 3.3 per nm² at 2.86 Å", "structure": {"cell_A": [[5.546, 5.546, 0.0], [-5.546, 5.546, 0.0], [0.0, 0.0, 60.48]], "symbols": "Cu Se Se Se Se Cu Cu V Cu Cu V Se Se Se Se Cu Cu Se Se Se Se Cu Cu V Cu Cu V Se Se Se Se Cu Cu Se Se Se Se Cu Cu V Cu Cu V Se Se Se Se Cu Cu Se Se Se Se Cu Cu V Cu Cu V Se Se Se Se Cu Cu S La O O La S Cu Cu S La O O La S Cu Cu S La O O La S Cu Cu S La O O La S Cu Cu S La O O La S Cu Cu S La O O La S Cu Cu S La O O La S Cu Cu S La O O La S Cu Cu S La O O La S Cu Cu S La O O La S Cu Cu S La O O La S Cu Cu S La O O La S Cu", "substrate_atoms": 64, "positions_from_the_learned_potential_A": [[2.76, 2.77, 6.72], [-1.39, 9.7, 7.87], [1.38, 1.38, 7.87], [-1.47, 4.08, 7.81], [1.46, 7.0, 7.81], [0.02, 8.27, 9.2], [2.73, 5.56, 9.2], [-2.78, 8.31, 9.26], [-0.02, 2.81, 9.2], [-2.74, 5.52, 9.2], [2.77, 8.31, 9.17], [1.41, 4.13, 10.58], [-1.42, 6.96, 10.58], [1.41, 9.67, 10.55], [4.13, 6.96, 10.55], [2.77, 2.77, 11.98], [-2.77, 2.77, 11.98], [4.13, 4.13, 13.4], [-4.13, 6.96, 13.4], [-1.42, 4.13, 13.4], [1.42, 6.96, 13.4], [-0.0, 8.32, 14.76], [2.77, 5.55, 14.76], [2.77, 2.77, 14.76], [-0.0, 2.77, 14.76], [-2.77, 5.55, 14.76], [-2.77, 2.77, 14.76], [1.42, 4.13, 16.11], [-1.42, 6.96, 16.11], [1.42, 9.68, 16.11], [-1.42, 1.42, 16.11], [2.77, 2.77, 17.53], [-2.77, 2.77, 17.53], [4.13, 4.13, 18.94], [-4.13, 6.96, 18.94], [-1.42, 4.13, 18.94], [1.42, 6.96, 18.94], [-0.0, 8.32, 20.3], [2.77, 5.55, 20.3], [2.77, 2.77, 20.3], [-0.0, 2.77, 20.3], [-2.77, 5.55, 20.3], [-2.77, 2.77, 20.3], [1.42, 4.13, 21.66], [-1.42, 6.96, 21.66], [1.42, 9.68, 21.66], [-1.42, 1.42, 21.66], [2.79, 2.79, 23.07], [2.75, 8.3, 23.08], [-1.41, 9.68, 24.51], [-4.1, 6.94, 24.45], [-1.45, 4.14, 24.46], [1.4, 6.95, 24.5], [-0.0, 8.31, 25.88], [2.77, 5.54, 25.87], [-2.77, 8.31, 25.83], [0.0, 2.77, 25.71], [-2.78, 5.54, 25.87], [2.76, 8.32, 25.83], [1.35, 4.11, 27.17], [-1.43, 6.96, 27.23], [1.42, 9.67, 27.23], [-1.36, 1.43, 27.17], [2.78, 5.55, 28.78], [2.76, 5.53, 53.76], [4.15, 6.92, 52.95], [4.15, 4.16, 51.2], [2.76, 5.54, 49.94], [5.54, 5.54, 49.93], [4.15, 6.93, 48.64], [4.15, 4.15, 47.04], [2.76, 5.54, 45.67], [5.54, 5.54, 45.67], [4.15, 6.93, 44.3], [4.15, 4.16, 42.67], [2.76, 5.54, 41.39], [5.54, 5.54, 41.39], [4.15, 6.93, 40.1], [4.15, 4.15, 38.48], [2.76, 5.54, 37.11], [5.54, 5.54, 37.1], [4.15, 6.93, 35.74], [4.15, 4.15, 34.06], [2.77, 5.54, 32.83], [0.0, 11.09, 32.82], [-1.37, 1.4, 31.54], [-1.39, 9.69, 29.88], [-5.49, 5.54, 28.84], [-0.01, 2.76, 53.76], [1.37, 4.15, 52.95], [1.38, 1.38, 51.2], [-0.01, 2.77, 49.94], [2.76, 2.77, 49.93], [1.38, 4.15, 48.64], [1.38, 1.38, 47.04], [-0.01, 2.77, 45.67], [2.76, 2.77, 45.67], [1.38, 4.15, 44.3], [1.38, 1.38, 42.67], [-0.01, 2.77, 41.39], [2.76, 2.77, 41.39], [1.37, 4.15, 40.1], [1.38, 1.38, 38.48], [-0.01, 2.77, 37.11], [2.76, 2.77, 37.1], [1.38, 4.15, 35.74], [1.38, 1.38, 34.1], [-0.01, 2.77, 32.87], [2.76, 2.76, 32.82], [1.36, 4.14, 31.54], [1.38, 1.4, 29.96], [2.71, 2.74, 28.67], [-0.01, 8.31, 53.76], [1.37, 9.69, 52.95], [1.38, 6.93, 51.2], [-0.01, 8.31, 49.94], [2.76, 8.31, 49.93], [1.38, 9.7, 48.64], [1.38, 6.93, 47.04], [-0.01, 8.31, 45.67], [2.76, 8.32, 45.67], [1.38, 9.7, 44.3], [1.38, 6.93, 42.67], [-0.01, 8.31, 41.39], [2.76, 8.31, 41.39], [1.37, 9.7, 40.1], [1.38, 6.93, 38.48], [-0.01, 8.31, 37.11], [2.76, 8.32, 37.1], [1.38, 9.7, 35.74], [1.37, 6.93, 34.06], [-0.01, 8.32, 32.79], [2.77, 8.32, 32.82], [-4.15, 4.18, 31.52], [1.38, 6.94, 29.88], [-2.71, 2.81, 28.67], [-2.78, 5.53, 53.76], [-1.4, 6.92, 52.95], [-1.39, 4.16, 51.2], [-2.78, 5.54, 49.94], [-0.01, 5.54, 49.93], [-1.4, 6.93, 48.64], [-1.4, 4.15, 47.04], [-2.78, 5.54, 45.67], [-0.01, 5.54, 45.67], [-1.4, 6.93, 44.3], [-1.4, 4.16, 42.67], [-2.79, 5.54, 41.39], [-0.01, 5.54, 41.39], [-1.4, 6.93, 40.1], [-1.4, 4.15, 38.48], [-2.78, 5.54, 37.11], [-0.01, 5.54, 37.1], [-1.4, 6.93, 35.74], [-1.4, 4.16, 34.1], [-2.78, 5.54, 32.86], [-0.02, 5.54, 32.82], [-1.42, 6.91, 31.52], [-1.4, 4.14, 29.96], [-0.06, 5.54, 28.84]], "relaxed_positions_A": [[2.76, 2.77, 6.72], [-1.39, 9.7, 7.87], [1.38, 1.38, 7.87], [-1.47, 4.08, 7.81], [1.46, 7.0, 7.81], [0.02, 8.27, 9.2], [2.73, 5.56, 9.2], [-2.78, 8.31, 9.26], [-0.02, 2.81, 9.2], [-2.74, 5.52, 9.2], [2.77, 8.31, 9.17], [1.41, 4.13, 10.58], [-1.42, 6.96, 10.58], [1.41, 9.67, 10.55], [4.13, 6.96, 10.55], [2.77, 2.77, 11.98], [-2.77, 2.77, 11.98], [4.13, 4.13, 13.4], [-4.13, 6.96, 13.4], [-1.42, 4.13, 13.4], [1.42, 6.96, 13.4], [0.0, 8.32, 14.76], [2.77, 5.55, 14.76], [2.77, 2.77, 14.76], [0.0, 2.77, 14.76], [-2.77, 5.55, 14.76], [-2.77, 2.77, 14.76], [1.42, 4.13, 16.11], [-1.42, 6.96, 16.11], [1.42, 9.68, 16.11], [-1.42, 1.42, 16.11], [2.77, 2.77, 17.53], [-2.77, 2.77, 17.53], [4.13, 4.13, 18.94], [-4.13, 6.96, 18.94], [-1.42, 4.13, 18.94], [1.42, 6.96, 18.94], [0.0, 8.32, 20.3], [2.77, 5.55, 20.3], [2.77, 2.77, 20.3], [0.0, 2.77, 20.3], [-2.77, 5.55, 20.3], [-2.77, 2.77, 20.3], [1.42, 4.13, 21.66], [-1.42, 6.96, 21.66], [1.42, 9.68, 21.66], [-1.42, 1.42, 21.66], [2.79, 2.79, 23.06], [2.75, 8.3, 23.06], [-1.4, 9.68, 24.49], [-4.11, 6.94, 24.44], [-1.44, 4.15, 24.44], [1.4, 6.95, 24.49], [-0.0, 8.32, 25.87], [2.77, 5.54, 25.85], [-2.77, 8.3, 25.82], [-0.0, 2.77, 25.7], [-2.78, 5.54, 25.85], [2.77, 8.33, 25.82], [1.37, 4.1, 27.16], [-1.43, 6.96, 27.22], [1.43, 9.67, 27.22], [-1.37, 1.45, 27.16], [2.77, 5.55, 28.83], [2.77, 5.54, 53.8], [4.15, 6.92, 52.99], [4.16, 4.16, 51.24], [2.77, 5.54, 49.98], [5.54, 5.55, 49.97], [4.16, 6.93, 48.69], [4.16, 4.16, 47.08], [2.77, 5.55, 45.71], [5.54, 5.55, 45.71], [4.16, 6.93, 44.34], [4.16, 4.16, 42.71], [2.77, 5.54, 41.43], [5.54, 5.54, 41.43], [4.15, 6.93, 40.15], [4.16, 4.16, 38.52], [2.77, 5.55, 37.15], [5.54, 5.55, 37.15], [4.16, 6.93, 35.78], [4.16, 4.15, 34.12], [2.77, 5.54, 32.85], [0.0, 11.09, 32.85], [-1.37, 1.41, 31.58], [-1.36, 9.67, 29.83], [-5.5, 5.56, 28.8], [-0.0, 2.77, 53.8], [1.38, 4.15, 52.99], [1.39, 1.39, 51.24], [-0.0, 2.77, 49.98], [2.77, 2.77, 49.97], [1.38, 4.16, 48.69], [1.38, 1.38, 47.08], [-0.0, 2.77, 45.71], [2.77, 2.77, 45.71], [1.38, 4.16, 44.34], [1.38, 1.39, 42.71], [-0.01, 2.77, 41.43], [2.77, 2.77, 41.43], [1.38, 4.16, 40.15], [1.38, 1.38, 38.52], [-0.0, 2.77, 37.15], [2.77, 2.77, 37.15], [1.38, 4.16, 35.78], [1.39, 1.38, 34.16], [-0.0, 2.77, 32.9], [2.77, 2.76, 32.85], [1.36, 4.14, 31.58], [1.38, 1.39, 29.93], [2.71, 2.72, 28.68], [-0.0, 8.31, 53.8], [1.38, 9.7, 52.99], [1.39, 6.93, 51.24], [-0.0, 8.32, 49.98], [2.77, 8.32, 49.97], [1.38, 9.7, 48.69], [1.38, 6.93, 47.08], [-0.0, 8.32, 45.71], [2.77, 8.32, 45.71], [1.38, 9.7, 44.34], [1.38, 6.93, 42.71], [-0.01, 8.32, 41.43], [2.77, 8.32, 41.43], [1.38, 9.7, 40.15], [1.38, 6.93, 38.52], [-0.0, 8.32, 37.15], [2.77, 8.32, 37.15], [1.38, 9.7, 35.78], [1.38, 6.93, 34.12], [-0.0, 8.32, 32.82], [2.77, 8.32, 32.85], [-4.14, 4.18, 31.56], [1.36, 6.96, 29.83], [-2.72, 2.82, 28.68], [-2.78, 5.54, 53.8], [-1.39, 6.92, 52.99], [-1.39, 4.16, 51.24], [-2.78, 5.54, 49.98], [-0.0, 5.55, 49.97], [-1.39, 6.93, 48.69], [-1.39, 4.16, 47.08], [-2.78, 5.55, 45.71], [-0.0, 5.55, 45.71], [-1.39, 6.93, 44.34], [-1.39, 4.16, 42.71], [-2.78, 5.54, 41.43], [-0.0, 5.54, 41.43], [-1.39, 6.93, 40.15], [-1.39, 4.16, 38.52], [-2.78, 5.55, 37.15], [-0.0, 5.55, 37.15], [-1.39, 6.93, 35.78], [-1.39, 4.16, 34.16], [-2.78, 5.54, 32.88], [-0.01, 5.54, 32.85], [-1.42, 6.91, 31.56], [-1.38, 4.15, 29.93], [-0.05, 5.53, 28.8]], "largest_force_eV_per_A": 0.041}, "notes_on_the_results": {"warnings": ["Cu₃VSe₄'s bare levels, and so the dipole, are those of its partly filled plane, and may be far from a real surface's. So may the line-up, where the crystals hardly bond.", "LaCuOS's bare levels, and so the dipole, are those of its partly filled plane, and may be far from a real surface's. So may the line-up, where the crystals hardly bond.", "The joined cell has rearranged, moving an atom of Cu in Cu₃VSe₄ by 2.8 Å, and another search could end elsewhere.", "Alone, the slab of Cu₃VSe₄ has rearranged, moving an atom of Cu by 3.9 Å. Its bare levels are that slab's, and the work is measured against it.", "Alone, the slab of LaCuOS has rearranged, moving an atom of Cu by 2.9 Å. Its bare levels are that slab's, and the work is measured against it.", "The joined cell is the search's own, and wasn't started again from the lower bare film, so it may not be the lowest. A lower one would have a higher work, and could have another line-up and dipole.", "The comparison with measurements had each search's own bare slabs and joined cell, so it doesn't test a work that is found this way."]}, "run_times": ["structure search with the learned potential PET-MAD and D3 (160 atoms): 336 s on 16 vCPUs (AMD EPYC).", "r²SCAN+rVV10 potentials and edges of a bulk crystal in our DFT code, 2 runs (8 atoms): 4 to 6 s each on 16 vCPUs (AMD EPYC, Intel Xeon).", "HSE06 band edges of a bulk crystal in our DFT code, 2 runs (8 atoms): 9 to 11 s each on 16 vCPUs (AMD EPYC, Intel Xeon).", "r²SCAN+rVV10 relaxation of a slab in our DFT code, 3 runs (64 to 160 atoms): 39 to 835 s each on 16 vCPUs (AMD EPYC, Intel Xeon).", "r²SCAN+rVV10 single point of a slab in our DFT code, 3 runs (64 to 160 atoms): 100 to 586 s each on 16 vCPUs (AMD EPYC, Intel Xeon).", "r²SCAN+rVV10 relaxation of the film that starts from the table's slab in our DFT code (96 atoms): 105 s on 16 vCPUs (Intel Xeon).", "r²SCAN+rVV10 single point of the film that starts from the table's slab in our DFT code (96 atoms): 193 s on 16 vCPUs (Intel Xeon).", "HSE06 band edges of Cu₃VSe₄, at listed points and over the zone, in our DFT code (8 atoms): 19 s on 16 vCPUs (AMD EPYC).", "HSE06 band edges of LaCuOS, at listed points and over the zone, in our DFT code (8 atoms): 12 s on 16 vCPUs (Intel Xeon)."]}